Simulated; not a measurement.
{"formula": "Ra3CdGe2O8", "space_group": "P-3m1", "property": "band gap", "method": {"name": "HSE06, without phonons or spin–orbit coupling, but for the values that name the coupling", "program": "dft", "known_error": "In our tests on crystals other than halides to which it gave 4 to 6 eV, HSE06 missed 14 measured band gaps by 0.4 eV on average, nearly always too narrow, and 28 edges of absorption by as much, either way."}, "notes": ["HSE06's band edges were sought on its k-mesh, at points where the ground state's bands lie at or near their edges, and where its own levels pointed to a narrower gap. So a place that symmetry doesn't fix is usually taken from those bands, and is only rough.", "The change that spin–orbit coupling makes to the gap is from HSE06 made self-consistent with it.", "Coordinates of k are in the reciprocal axes of the conventional cell.", "The remaining notes are on the crystal's structure and ground state.", "Nearly all the compounds of Ra from which the hull is built are copies of like elements' compounds, so a missing competing phase is likelier than usual."], "structure": {"cell": {"a": 5.937, "c": 7.659}, "sites": [["Ra", "1a", 0, 0, 0], ["Ra", "2d", "1/3", "2/3", 0.3361], ["Cd", "1b", 0, 0, 0.5], ["Ge", "2d", "1/3", "2/3", 0.7786], ["O", "2d", "1/3", "2/3", 1.0032], ["O", "6i", 0.1739, 0.8261, 0.6896]], "relaxed_in": "r²SCAN", "starting_structure": "a guess, made by putting other elements into another crystal's structure, with its cell estimated from like compounds, by learned potentials and a fit to DFT's volumes"}, "values": {"band_gap_eV": 4.43, "gap_type": "indirect", "valence_top_at": "near k = (0.25, 0, 0.2)", "conduction_bottom_at": "Γ", "least_direct_gap_eV": 4.56, "least_direct_gap_at": "Γ", "band_gap_with_spin_orbit_eV": 4.39, "least_direct_gap_with_spin_orbit_eV": 4.47}, "ground_state": {"method": "r²SCAN", "program": "dft", "energy_above_hull_meV_per_atom": 7, "band_gap_eV": 3.46, "band_gap_with_spin_orbit_eV": 3.45, "magnetic_order": "none"}, "run_times": {"this_property": ["HSE06 single point with band energies, 2 runs (14 atoms): 17 s (18 k-points, bands at 1 k-point) and 45 s (36 k-points, bands at 4 k-points) on 16 vCPUs (Intel Xeon).", "HSE06+SOC single point with band energies (14 atoms, 18 k-points, bands at 1 k-point): 5.2 min on 32 vCPUs (Intel Xeon).", "Together these used 3.0 vCPU-hours."]}}